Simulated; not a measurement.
{"material": "Pm-3m SrTiO₃(110) on F-43m GaP(110)", "family": "junctions of semiconductors and insulators", "design": {"substrate": "GaP", "film": "SrTiO3", "fit": 1}, "method": "One abrupt interface between two stoichiometric slabs in vacuum, at 0 K, with the film strained to the substrate. Indices are on the axes of each space group's standard setting. Each crystal was relaxed beforehand in r²SCAN+rVV10 in VASP. The learned potential PET-MAD ranked its faces and endings, and with D3 chose the arrangement, and but for magnetic metals and some other magnets set the film's thinning and inner displacements and each slab's far face, which DFT holds as they are. r²SCAN+rVV10 in our DFT code (PAW, 480 eV, dipole correction) relaxed up to 6 Å on each side of the interface, and the same atoms of each slab alone, for up to three pairs of endings. The values are those of the pair with the highest work of separation less the cost of its two cuts, which is the potential's less what the bare slabs gain in DFT. Band edges are those of the unstrained bulk crystals in HSE06, plus any spin–orbit shift from r²SCAN in VASP, lined up by the atoms' potentials in each slab's middle, and followed to the interface along any field there.", "check_against_measurements": {"summary": "The valence offsets were compared with published measurements on 103 pairs, whatever face was measured, and the conduction offsets on 40, many of them derived from measured gaps. They were 0.91 and 0.93 eV off (root mean square). Half of the valence offsets were within 0.38 eV, but 19 missed by over 1 eV, and the worst by 3.9 eV. Sorted afterwards, those with a face that is said to be made neutral by a partly filled plane, or with a warning of a field, did no better than predicting no change, and those with a gap of over 6 eV were about 1.2 eV off. The work and the dipole are unchecked. About a fifth of the library was added after this comparison: most of its magnets, ordered alloys and semimetals, every crystal of over 24 atoms, and those with Pr, Nd or a noble gas.", "properties": {"valence offset": {"bar": "missed, with a mean error in a change of 0.92 eV, against a bar of 0.35 and 1.76 for predicting no change", "least_change_taken_as_resolved": "0.95 eV"}, "conduction offset": {"bar": "missed, with a mean error in a change of 0.70 eV, against a bar of 0.35 and 1.42 for predicting no change", "least_change_taken_as_resolved": "0.95 eV"}}}, "known_limit": "Our DFT code often warns that a k-mesh, which is shifted off Γ, lacks the crystal's symmetry. For 107 bulk crystals with that warning, the HSE06 gaps were within 0.1 eV of VASP's. Its effect on the slabs is untested.", "warnings": ["Nothing tests how far the two crystals would react in time, or whether this interface could be grown. Other faces, endings or oxygen contents can give very different values."], "caution": "Some of these results are doubtful; see the notes after them.", "substrate": {"formula": "GaP", "space_group": "F-43m", "lattice_lengths_A": [5.434, 5.434, 5.434], "face": "(110)", "cells_in_the_ending": 1, "outer_planes_before_relaxing": "GaP, GaP at 1.9 Å", "on_the_relaxed_bare_face": "each element's outermost atom lies at a depth of 0.0 Å for P and 0.6 Å for Ga", "hse06_gap_eV": 2.21, "r2scan_rvv10_gap_without_spin_orbit_coupling_eV": 1.79, "spin_orbit_coupling_included": true, "bare_ionisation_energy_eV": 5.75, "bare_electron_affinity_eV": 3.54}, "film": {"formula": "SrTiO3", "space_group": "Pm-3m", "lattice_lengths_A": [3.902, 3.902, 3.902], "face": "(110)", "cells_in_the_ending": 1, "outer_planes_before_relaxing": "O, SrTiO at 1.4 Å, O₂ at 2.8 Å (the cut goes through a plane of O₂, and leaves it partly filled, with O)", "on_the_relaxed_bare_face": "each element's outermost atom lies at a depth of 0.0 Å for O, 1.0 Å for Ti and 1.1 Å for Sr", "note": "The lattice lengths are the unstrained crystal's, and the bare levels the strained film's.", "hse06_gap_eV": 3.34, "r2scan_rvv10_gap_without_spin_orbit_coupling_eV": 2.27, "spin_orbit_coupling_included": true, "bare_ionisation_energy_eV": 7.31, "bare_electron_affinity_eV": 3.97}, "fit": "1 cell of SrTiO₃(110) on 1 of GaP(110), with [001] along [1-10], in 20.9 Å² and 55 atoms; the film is strained by −1.5% and −1.5% in the plane and +1.1% along its normal", "values": {"valence_offset_eV": -3.07, "conduction_offset_eV": -1.94, "work_of_separation_J_per_m2": 1.24, "shortest_distance_across_A": 1.98, "interface_dipole_eV": -1.51, "alignment": "staggered (type II), with the lower conduction edge in SrTiO₃ and the higher valence edge in GaP"}, "standard_errors": {"valence_offset_eV": 0.2, "conduction_offset_eV": 0.2, "interface_dipole_eV": 0.2}, "definitions": {"valence_offset_eV": "The film's valence edge less the substrate's.", "conduction_offset_eV": "The film's conduction edge less the substrate's.", "work_of_separation_J_per_m2": "The energy to part the interface into two relaxed slabs, with the film still strained.", "shortest_distance_across_A": "The shortest distance between an atom of the substrate and one of the film.", "interface_dipole_eV": "How far joining raises the film's levels against the substrate's, from where a common vacuum level puts them.", "standard_errors": "Rough allowances for tied endings, a field in a slab, charge in r²SCAN's bands or a semimetal's gap on the k-mesh. They aren't statistical, and leave out the method's own error."}, "search": ["the learned potential PET-MAD, with D3's dispersion, relaxed 32 placings, and has a work of separation of 1.30 J/m² for this one", "GaP ends, before relaxing and in one cell of its face, in GaP, GaP at 1.9 Å", "SrTiO₃ ends, before relaxing and in one cell of its face, in O, SrTiO at 1.4 Å, O₂ at 2.8 Å (the cut goes through a plane of O₂, and leaves it partly filled, with O)"], "other_endings": [], "bonding": "shortest distance across 1.98 Å (O–Ga, the film's atom first); contacts within 1.17 times their covalent radii and 0.7 Å of both atoms' shortest: O–Ga 4.8 per nm² at 1.98 Å, Sr–P 4.8 per nm² at 3.07 Å", "structure": {"cell_A": [[3.843, 0.0, 0.0], [0.0, 5.434, 0.0], [0.0, 0.0, 51.2]], "symbols": "Ga P Ga P Ga P Ga P Ga P Ga P Ga P Ga P Ga P Ga P O Sr Ti O O O Sr Ti O O O Sr Ti O O O Sr Ti O O O Sr Ti O O O Sr Ti O O O Sr Ti O O", "substrate_atoms": 20, "positions_from_the_learned_potential_A": [[1.92, 2.34, 7.16], [3.84, 1.2, 6.56], [3.84, 0.0, 8.61], [1.92, 4.08, 8.7], [1.92, 2.7, 10.62], [3.84, 1.34, 10.59], [0.0, 0.0, 12.52], [1.92, 4.08, 12.52], [1.92, 2.72, 14.44], [0.0, 1.36, 14.44], [0.0, 0.0, 16.37], [1.92, 4.08, 16.37], [1.92, 2.72, 18.29], [0.0, 1.36, 18.29], [3.84, 5.43, 20.22], [1.92, 4.07, 20.2], [1.92, 2.73, 22.15], [3.84, 1.37, 22.11], [3.84, 5.31, 23.92], [1.92, 3.97, 24.1], [0.01, 1.33, 44.64], [1.93, 2.44, 43.53], [0.01, 5.35, 43.62], [1.93, 4.91, 43.78], [0.01, 3.59, 42.26], [0.01, 0.85, 42.06], [1.93, 5.1, 40.75], [0.01, 2.42, 40.79], [1.93, 2.34, 40.78], [0.01, 1.0, 39.39], [0.01, 3.71, 39.39], [1.93, 2.36, 37.99], [0.01, 5.07, 37.99], [1.93, 5.07, 37.99], [0.01, 3.71, 36.6], [0.01, 1.0, 36.6], [1.93, 5.07, 35.21], [0.01, 2.36, 35.21], [1.93, 2.36, 35.21], [0.01, 1.0, 33.81], [0.01, 3.71, 33.81], [1.93, 2.36, 32.42], [0.01, 5.07, 32.42], [1.93, 5.07, 32.42], [0.01, 3.77, 30.91], [0.01, 1.05, 31.08], [1.93, 5.09, 29.75], [0.01, 2.37, 29.61], [1.93, 2.34, 29.63], [0.01, 0.72, 28.46], [0.01, 3.31, 27.93], [1.93, 2.19, 26.66], [0.01, 5.05, 27.05], [1.93, 4.9, 27.08], [0.01, 0.81, 25.63]], "relaxed_positions_A": [[1.92, 2.34, 7.16], [3.84, 1.2, 6.56], [3.84, 0.0, 8.61], [1.92, 4.08, 8.7], [1.92, 2.7, 10.62], [3.84, 1.34, 10.59], [0.0, 0.0, 12.52], [1.92, 4.08, 12.52], [1.92, 2.72, 14.44], [0.0, 1.36, 14.44], [0.0, 0.0, 16.37], [1.92, 4.08, 16.37], [1.92, 2.72, 18.29], [0.0, 1.36, 18.29], [3.84, 5.43, 20.21], [1.92, 4.07, 20.21], [1.92, 2.74, 22.15], [3.84, 1.37, 22.12], [3.84, 5.33, 23.93], [1.92, 3.97, 24.13], [0.01, 1.32, 44.63], [1.93, 2.43, 43.52], [0.01, 5.34, 43.61], [1.93, 4.9, 43.77], [0.01, 3.58, 42.26], [0.01, 0.84, 42.05], [1.93, 5.09, 40.74], [0.01, 2.41, 40.79], [1.93, 2.33, 40.78], [0.01, 0.99, 39.38], [0.01, 3.7, 39.38], [1.93, 2.35, 37.99], [0.01, 5.06, 37.99], [1.93, 5.06, 37.99], [0.01, 3.7, 36.59], [0.01, 0.99, 36.59], [1.93, 5.06, 35.2], [0.01, 2.35, 35.2], [1.93, 2.35, 35.2], [0.01, 0.99, 33.8], [0.01, 3.7, 33.8], [1.93, 2.35, 32.41], [0.01, 5.06, 32.41], [1.93, 5.06, 32.41], [0.01, 3.75, 30.93], [0.01, 1.03, 31.09], [1.93, 5.08, 29.73], [0.01, 2.35, 29.6], [1.93, 2.33, 29.65], [0.01, 0.72, 28.47], [0.01, 3.32, 27.95], [1.93, 2.21, 26.64], [0.01, 5.07, 27.03], [1.93, 4.93, 27.11], [0.01, 0.86, 25.65]], "largest_force_eV_per_A": 0.011}, "notes_on_the_results": {"warnings": ["SrTiO₃'s bare levels, and so the dipole, are those of its partly filled plane, and may be far from a real surface's. So may the line-up, where the crystals hardly bond.", "In r²SCAN's narrower gaps the two crystals' bands overlap, so charge that passes between them may make the offsets too small."]}, "run_times": ["structure search with the learned potential PET-MAD and D3 (55 atoms): 136 s on 16 vCPUs (Intel Xeon).", "r²SCAN+rVV10 potentials and edges of a bulk crystal in our DFT code, 2 runs (2 to 5 atoms): 3 to 4 s each on 16 vCPUs (AMD EPYC).", "HSE06 band edges of a bulk crystal in our DFT code, 2 runs (2 to 5 atoms): 5 to 8 s each on 16 vCPUs (Intel Xeon).", "r²SCAN+rVV10 relaxation of a slab in our DFT code, 3 runs (20 to 55 atoms): 16 to 65 s each on 16 vCPUs (AMD EPYC, Intel Xeon).", "r²SCAN+rVV10 single point of a slab in our DFT code, 3 runs (20 to 55 atoms): 7 to 37 s each on 16 vCPUs (AMD EPYC)."]}